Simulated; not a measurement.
{"material": "R-3 SbI₃(01-12) on I-42d CuInSe₂(101)", "family": "junctions of semiconductors and insulators", "design": {"substrate": "CuInSe2", "film": "SbI3", "fit": 1}, "method": "One abrupt interface between two stoichiometric slabs in vacuum, at 0 K, with the film strained to the substrate. Indices are on the axes of each space group's standard setting. Each crystal was relaxed beforehand in r²SCAN+rVV10 in VASP. The learned potential PET-MAD ranked its faces and endings, and with D3 chose the arrangement, and but for magnetic metals and some other magnets set the film's thinning and inner displacements and each slab's far face, which DFT holds as they are. r²SCAN+rVV10 in our DFT code (PAW, 480 eV, dipole correction) relaxed up to 6 Å on each side of the interface, and the same atoms of each slab alone, for up to three pairs of endings. The values are those of the pair with the highest work of separation less the cost of its two cuts, which is the potential's less what the bare slabs gain in DFT. Band edges are those of the unstrained bulk crystals in HSE06, plus any spin–orbit shift from r²SCAN in VASP, lined up by the atoms' potentials in each slab's middle, and followed to the interface along any field there.", "check_against_measurements": {"summary": "The valence offsets were compared with published measurements on 103 pairs, whatever face was measured, and the conduction offsets on 40, many of them derived from measured gaps. They were 0.91 and 0.93 eV off (root mean square). Half of the valence offsets were within 0.38 eV, but 19 missed by over 1 eV, and the worst by 3.9 eV. Sorted afterwards, those with a face that is said to be made neutral by a partly filled plane, or with a warning of a field, did no better than predicting no change, and those with a gap of over 6 eV were about 1.2 eV off. The work and the dipole are unchecked. About a fifth of the library was added after this comparison: most of its magnets, ordered alloys and semimetals, every crystal of over 24 atoms, and those with Pr, Nd or a noble gas.", "properties": {"valence offset": {"bar": "missed, with a mean error in a change of 0.92 eV, against a bar of 0.35 and 1.76 for predicting no change", "least_change_taken_as_resolved": "0.95 eV"}, "conduction offset": {"bar": "missed, with a mean error in a change of 0.70 eV, against a bar of 0.35 and 1.42 for predicting no change", "least_change_taken_as_resolved": "0.95 eV"}}}, "known_limit": "Our DFT code often warns that a k-mesh, which is shifted off Γ, lacks the crystal's symmetry. For 107 bulk crystals with that warning, the HSE06 gaps were within 0.1 eV of VASP's. Its effect on the slabs is untested.", "warnings": ["Nothing tests how far the two crystals would react in time, or whether this interface could be grown. Other faces, endings or oxygen contents can give very different values."], "caution": "Some of these results are doubtful; see the notes after them.", "substrate": {"formula": "CuInSe2", "space_group": "I-42d", "lattice_lengths_A": [5.786, 5.786, 11.613], "face": "(101)", "cells_in_the_ending": 1, "outer_planes_before_relaxing": "Cu, Se at 0.6 Å, Cu at 1.3 Å, Se at 1.8 Å", "on_the_relaxed_bare_face": "each element's outermost atom lies at a depth of 0.0 Å for Se, 0.7 Å for Cu and 2.2 Å for In", "hse06_gap_eV": 0.74, "r2scan_rvv10_gap_without_spin_orbit_coupling_eV": 0.03, "spin_orbit_coupling_included": true, "bare_ionisation_energy_eV": 5.58, "bare_electron_affinity_eV": 4.84}, "film": {"formula": "SbI3", "space_group": "R-3", "lattice_lengths_A": [7.431, 7.431, 20.74], "face": "(01-12)", "cells_in_the_ending": 1, "outer_planes_before_relaxing": "I₂, Sb at 0.9 Å, I₂ at 1.8 Å, Sb at 2.7 Å", "on_the_relaxed_bare_face": "each element's outermost atom lies at a depth of 0.0 Å for I and 1.0 Å for Sb", "note": "The lattice lengths are the unstrained crystal's, and the bare levels the strained film's.", "hse06_gap_eV": 2.19, "r2scan_rvv10_gap_without_spin_orbit_coupling_eV": 2.27, "spin_orbit_coupling_included": true, "bare_ionisation_energy_eV": 6.13, "bare_electron_affinity_eV": 3.94}, "fit": "2 cells of SbI₃(01-12) on 3 of CuInSe₂(101), with [2-1-10] along [11-1], in 112.6 Å² and 184 atoms; the film is strained by −2.6% and −4.4% in the plane and +2.5% along its normal", "values": {"valence_offset_eV": -0.73, "conduction_offset_eV": 0.72, "work_of_separation_J_per_m2": 0.26, "shortest_distance_across_A": 2.64, "interface_dipole_eV": -0.19, "alignment": "straddling (type I), with the lower conduction edge in CuInSe₂ and the higher valence edge in CuInSe₂"}, "standard_errors": {}, "definitions": {"valence_offset_eV": "The film's valence edge less the substrate's.", "conduction_offset_eV": "The film's conduction edge less the substrate's.", "work_of_separation_J_per_m2": "The energy to part the interface into two relaxed slabs, with the film still strained.", "shortest_distance_across_A": "The shortest distance between an atom of the substrate and one of the film.", "interface_dipole_eV": "How far joining raises the film's levels against the substrate's, from where a common vacuum level puts them."}, "search": ["the learned potential PET-MAD, with D3's dispersion, relaxed 32 placings of 2 pairs of endings, and has a work of separation of 0.28 J/m² for this one", "CuInSe₂ ends, before relaxing and in one cell of its face, in Cu, Se at 0.6 Å, Cu at 1.3 Å, Se at 1.8 Å", "SbI₃ ends, before relaxing and in one cell of its face, in I₂, Sb at 0.9 Å, I₂ at 1.8 Å, Sb at 2.7 Å"], "other_endings": ["in the same DFT with CuInSe₂ ending in Se, In at 0.8 Å, Se at 1.5 Å, In at 2.1 Å, which ranks 0.03 J/m² behind: valence offset −0.58 eV, conduction offset +0.87 eV, dipole −0.10 eV and work of separation 0.23 J/m², with a bare ionisation energy of 5.65 eV for CuInSe₂ and I–In nearest across (its joined cell's furthest atom, of In, moved 0.89 Å)"], "bonding": "shortest distance across 2.64 Å (I–Cu, the film's atom first); contacts within 1.17 times their covalent radii and 0.7 Å of both atoms' shortest: I–Cu 4.4 per nm² at 2.64–2.83 Å, Sb–Se 0.9 per nm² at 2.99 Å", "structure": {"cell_A": [[-2.893, 6.487, 0.0], [-14.465, -6.487, 0.0], [0.0, 0.0, 60.48]], "symbols": "Se In Se In Se Cu Se Cu Se In Se In Se Cu Se Cu Se In Se In Se Cu Se Cu Se In Se In Se Cu Se Cu Se In Se In Se Cu Se Cu Se In Se In Se Cu Se Cu Se In Se In Se Cu Se Cu Se In Se In Se Cu Se Cu Se In Se In Se Cu Se Cu Se In Se In Se Cu Se Cu Se In Se In Se Cu Se Cu Se In Se In Se Cu Se Cu Se In Se In Se Cu Se Cu Se In Se In Se Cu Se Cu Se In Se In Se Cu Se Cu I I Sb I I Sb I I I I Sb I I Sb I I I I Sb I I Sb I I I I Sb I I Sb I I I I Sb I I Sb I I I I Sb I I Sb I I I I Sb I I Sb I I I I Sb I I Sb I I", "substrate_atoms": 120, "positions_from_the_learned_potential_A": [[-4.4, 5.8, 6.57], [-8.24, 1.17, 7.95], [-6.97, 3.36, 7.74], [-5.76, -1.33, 8.51], [-10.25, 0.78, 9.47], [-5.93, 2.71, 9.8], [-4.49, 4.57, 10.51], [-8.66, 0.03, 11.14], [-7.24, 1.92, 11.67], [-5.79, -2.54, 12.46], [-4.16, -0.6, 13.11], [-5.79, 1.35, 13.76], [-4.34, 3.37, 14.56], [-2.89, -1.25, 15.05], [-7.41, 0.69, 15.7], [-8.68, 2.64, 16.34], [-7.23, 4.5, 16.84], [-5.79, 0.04, 17.64], [-9.95, 1.98, 18.29], [-5.79, 3.93, 18.93], [-1.45, -0.54, 19.74], [-8.68, 1.33, 20.23], [-7.41, 3.27, 20.88], [-5.79, -1.27, 21.52], [-10.13, 0.59, 22.01], [-5.79, 2.62, 22.82], [-4.16, 4.56, 23.47], [-8.68, 0.02, 24.11], [-7.23, 2.04, 24.92], [-5.79, -2.58, 25.41], [-4.51, -0.64, 26.05], [-5.8, 1.31, 26.72], [-10.09, 3.22, 27.24], [-5.9, 5.08, 28.04], [-7.09, 0.8, 28.7], [-8.86, 2.57, 29.49], [-4.66, -1.67, 30.05], [-11.24, 0.23, 30.14], [-10.33, 1.86, 31.51], [-5.84, 4.01, 31.37], [-13.08, -0.69, 6.57], [-2.46, 1.17, 7.95], [-15.65, -3.13, 7.74], [-2.87, 5.16, 8.51], [-4.47, 0.78, 9.47], [-14.61, -3.77, 9.8], [-13.17, -1.92, 10.51], [-2.88, 0.03, 11.14], [-1.46, 1.92, 11.67], [-2.89, 3.94, 12.46], [-15.74, -0.6, 13.11], [-14.47, -5.14, 13.76], [-13.02, -3.12, 14.56], [-14.47, -1.25, 15.05], [-1.62, 0.69, 15.7], [-2.89, 2.64, 16.34], [-15.91, -1.99, 16.84], [-14.47, -6.45, 17.64], [-4.16, 1.98, 18.29], [-14.47, -2.56, 18.93], [-13.02, -0.54, 19.74], [-2.89, 1.33, 20.23], [-1.62, 3.27, 20.88], [-2.89, 5.22, 21.52], [-4.34, 0.59, 22.01], [-14.47, -3.87, 22.82], [-12.84, -1.93, 23.47], [-2.89, 0.02, 24.11], [-1.45, 2.04, 24.92], [-2.89, 3.91, 25.41], [-16.09, -0.64, 26.05], [-14.51, -5.22, 26.75], [-4.34, 3.17, 27.21], [-14.45, -1.35, 27.98], [-1.44, 0.61, 28.61], [-2.99, 2.61, 29.39], [-15.83, -1.95, 30.1], [-5.82, 0.43, 30.7], [-4.44, 2.22, 31.49], [-14.4, -3.58, 31.01], [-7.29, -0.69, 6.57], [-14.03, 1.17, 7.95], [-9.86, -3.13, 7.74], [-11.55, -1.33, 8.51], [-13.14, -5.71, 9.47], [-8.82, -3.77, 9.8], [-7.39, -1.92, 10.51], [-14.45, 0.03, 11.14], [-13.03, 1.92, 11.67], [-11.57, -2.54, 12.46], [-9.95, -0.6, 13.11], [-11.57, 1.35, 13.76], [-7.23, -3.12, 14.56], [-8.68, -1.25, 15.05], [-13.19, 0.69, 15.7], [-11.57, -3.85, 16.34], [-10.13, -1.99, 16.84], [-11.57, 0.04, 17.64], [-12.84, -4.51, 18.29], [-8.68, -2.56, 18.93], [-7.23, -0.54, 19.74], [-11.57, -5.16, 20.23], [-10.3, -3.22, 20.88], [-11.57, -1.27, 21.52], [-15.91, 0.59, 22.01], [-8.68, -3.87, 22.82], [-7.06, -1.93, 23.47], [-14.47, 0.02, 24.11], [-10.13, -4.45, 24.92], [-11.57, -2.58, 25.41], [-10.3, -0.64, 26.05], [-11.47, 1.37, 26.62], [-13.03, -3.36, 27.14], [-8.62, -1.21, 27.98], [-12.8, 0.62, 28.46], [-11.5, -3.92, 29.19], [-10.1, -1.84, 30.02], [-14.12, -6.11, 30.05], [-12.55, -4.96, 31.24], [-8.62, -2.59, 31.74], [-5.5, 4.47, 53.91], [-15.97, -1.68, 53.88], [-13.38, -1.68, 52.92], [-2.9, 1.63, 52.01], [-13.5, -4.49, 51.98], [-3.31, -1.04, 51.18], [-3.4, 5.16, 50.15], [-13.89, -0.88, 50.28], [-15.42, -4.05, 48.27], [-4.2, -0.38, 48.32], [-1.36, -0.43, 47.39], [-15.81, -0.39, 46.49], [-4.66, 3.28, 46.4], [-1.75, 3.31, 45.5], [-13.38, -3.22, 44.57], [-2.15, 0.45, 44.62], [-13.85, 0.54, 42.67], [-2.63, 4.22, 42.71], [-14.26, -2.32, 41.78], [-4.12, 0.96, 40.89], [-14.66, -5.1, 40.79], [-11.75, -5.07, 39.9], [-4.58, 4.62, 38.97], [-15.05, -1.44, 39.01], [-2.19, 1.68, 37.01], [-12.57, -4.08, 37.07], [-5.48, 5.2, 36.19], [-2.57, 5.25, 35.27], [-5.94, 2.42, 35.34], [-2.97, 2.47, 34.29], [-14.69, -3.83, 33.66], [-3.15, -0.59, 33.32], [-12.73, 1.22, 53.91], [-8.74, 1.56, 53.88], [-6.15, 1.57, 52.92], [-10.13, -1.61, 52.01], [-6.26, -1.24, 51.98], [-10.54, -4.28, 51.18], [-10.63, 1.92, 50.15], [-6.66, 2.36, 50.28], [-8.19, -0.81, 48.27], [-11.43, -3.62, 48.32], [-8.6, -3.67, 47.39], [-8.58, 2.85, 46.49], [-11.89, 0.03, 46.4], [-8.98, 0.06, 45.5], [-6.15, 0.02, 44.57], [-9.38, -2.8, 44.62], [-6.62, 3.79, 42.67], [-9.86, 0.98, 42.71], [-7.03, 0.92, 41.78], [-11.35, -2.28, 40.89], [-7.42, -1.86, 40.79], [-4.52, -1.83, 39.9], [-11.81, 1.37, 38.97], [-7.81, 1.8, 39.01], [-9.33, -1.04, 36.7], [-5.4, -0.96, 37.12], [-9.75, -4.02, 36.21], [-9.7, 2.56, 35.27], [-12.94, -0.21, 34.88], [-10.02, 0.0, 33.93], [-7.22, -0.59, 32.78], [-10.61, -3.06, 33.5]], "relaxed_positions_A": [[-4.4, 5.8, 6.57], [-8.24, 1.17, 7.95], [-6.97, 3.36, 7.74], [-5.76, -1.33, 8.51], [-10.25, 0.78, 9.47], [-5.93, 2.71, 9.8], [-4.49, 4.57, 10.51], [-8.66, 0.03, 11.14], [-7.24, 1.92, 11.67], [-5.79, -2.54, 12.46], [-4.16, -0.6, 13.11], [-5.79, 1.35, 13.76], [-4.34, 3.37, 14.56], [-2.89, -1.25, 15.05], [-7.41, 0.69, 15.7], [-8.68, 2.64, 16.34], [-7.23, 4.5, 16.84], [-5.79, 0.04, 17.64], [-9.95, 1.98, 18.29], [-5.79, 3.93, 18.93], [-1.45, -0.54, 19.74], [-8.68, 1.33, 20.23], [-7.41, 3.27, 20.88], [-5.79, -1.27, 21.52], [-10.13, 0.59, 22.01], [-5.79, 2.62, 22.82], [-4.16, 4.56, 23.47], [-8.68, 0.02, 24.11], [-7.23, 2.04, 24.92], [-5.79, -2.58, 25.41], [-4.51, -0.64, 26.05], [-5.79, 1.31, 26.71], [-10.09, 3.2, 27.24], [-5.89, 5.09, 28.03], [-7.09, 0.79, 28.69], [-8.85, 2.56, 29.49], [-4.67, -1.66, 30.05], [-11.25, 0.21, 30.11], [-10.38, 1.85, 31.5], [-5.87, 3.96, 31.31], [-13.08, -0.69, 6.57], [-2.46, 1.17, 7.95], [-15.65, -3.13, 7.74], [-2.87, 5.16, 8.51], [-4.47, 0.78, 9.47], [-14.61, -3.77, 9.8], [-13.17, -1.92, 10.51], [-2.88, 0.03, 11.14], [-1.46, 1.92, 11.67], [-2.89, 3.94, 12.46], [-15.74, -0.6, 13.11], [-14.47, -5.14, 13.76], [-13.02, -3.12, 14.56], [-14.47, -1.25, 15.05], [-1.62, 0.69, 15.7], [-2.89, 2.64, 16.34], [-15.91, -1.99, 16.84], [-14.47, -6.45, 17.64], [-4.16, 1.98, 18.29], [-14.47, -2.56, 18.93], [-13.02, -0.54, 19.74], [-2.89, 1.33, 20.23], [-1.62, 3.27, 20.88], [-2.89, 5.22, 21.52], [-4.34, 0.59, 22.01], [-14.47, -3.87, 22.82], [-12.84, -1.93, 23.47], [-2.89, 0.02, 24.11], [-1.45, 2.04, 24.92], [-2.89, 3.91, 25.41], [-16.09, -0.64, 26.05], [-14.51, -5.22, 26.74], [-4.33, 3.16, 27.22], [-14.45, -1.34, 27.97], [-1.42, 0.61, 28.62], [-2.97, 2.61, 29.39], [-15.82, -1.96, 30.11], [-5.82, 0.45, 30.7], [-4.42, 2.22, 31.5], [-14.36, -3.55, 31.02], [-7.29, -0.69, 6.57], [-14.03, 1.17, 7.95], [-9.86, -3.13, 7.74], [-11.55, -1.33, 8.51], [-13.14, -5.71, 9.47], [-8.82, -3.77, 9.8], [-7.39, -1.92, 10.51], [-14.45, 0.03, 11.14], [-13.03, 1.92, 11.67], [-11.57, -2.54, 12.46], [-9.95, -0.6, 13.11], [-11.57, 1.35, 13.76], [-7.23, -3.12, 14.56], [-8.68, -1.25, 15.05], [-13.19, 0.69, 15.7], [-11.57, -3.85, 16.34], [-10.13, -1.99, 16.84], [-11.57, 0.04, 17.64], [-12.84, -4.51, 18.29], [-8.68, -2.56, 18.93], [-7.23, -0.54, 19.74], [-11.57, -5.16, 20.23], [-10.3, -3.22, 20.88], [-11.57, -1.27, 21.52], [-15.91, 0.59, 22.01], [-8.68, -3.87, 22.82], [-7.06, -1.93, 23.47], [-14.47, 0.02, 24.11], [-10.13, -4.45, 24.92], [-11.57, -2.58, 25.41], [-10.3, -0.64, 26.05], [-11.48, 1.37, 26.61], [-13.03, -3.36, 27.15], [-8.62, -1.22, 27.97], [-12.81, 0.63, 28.44], [-11.51, -3.92, 29.2], [-10.09, -1.85, 30.02], [-14.11, -6.15, 30.04], [-12.55, -4.98, 31.23], [-8.65, -2.58, 31.79], [-5.47, 4.48, 53.95], [-15.94, -1.66, 53.92], [-13.35, -1.66, 52.96], [-2.87, 1.65, 52.05], [-13.46, -4.47, 52.01], [-3.28, -1.02, 51.22], [-3.37, 5.18, 50.19], [-13.86, -0.86, 50.32], [-15.39, -4.04, 48.31], [-4.16, -0.36, 48.36], [-1.33, -0.41, 47.43], [-15.78, -0.38, 46.53], [-4.62, 3.29, 46.44], [-1.71, 3.32, 45.54], [-13.34, -3.2, 44.61], [-2.12, 0.47, 44.66], [-13.82, 0.56, 42.71], [-2.59, 4.24, 42.75], [-14.23, -2.3, 41.82], [-4.08, 0.98, 40.92], [-14.62, -5.08, 40.83], [-11.72, -5.05, 39.93], [-4.54, 4.64, 39.0], [-15.01, -1.43, 39.05], [-2.2, 1.67, 37.04], [-12.58, -4.1, 37.11], [-5.46, 5.2, 36.2], [-2.59, 5.26, 35.28], [-5.94, 2.42, 35.37], [-2.96, 2.44, 34.3], [-14.7, -3.83, 33.65], [-3.15, -0.58, 33.35], [-12.7, 1.24, 53.95], [-8.7, 1.58, 53.92], [-6.11, 1.58, 52.96], [-10.1, -1.59, 52.05], [-6.23, -1.23, 52.01], [-10.51, -4.26, 51.22], [-10.6, 1.94, 50.19], [-6.63, 2.38, 50.32], [-8.15, -0.79, 48.31], [-11.4, -3.6, 48.36], [-8.56, -3.65, 47.43], [-8.55, 2.87, 46.53], [-11.85, 0.05, 46.44], [-8.95, 0.08, 45.54], [-6.11, 0.04, 44.61], [-9.35, -2.78, 44.66], [-6.58, 3.8, 42.71], [-9.83, 0.99, 42.75], [-6.99, 0.94, 41.82], [-11.32, -2.27, 40.92], [-7.39, -1.84, 40.83], [-4.48, -1.81, 39.93], [-11.77, 1.39, 39.0], [-7.78, 1.82, 39.05], [-9.33, -0.99, 36.68], [-5.41, -0.98, 37.19], [-9.78, -3.98, 36.19], [-9.71, 2.61, 35.25], [-12.94, -0.19, 34.89], [-10.01, 0.1, 33.89], [-7.25, -0.57, 32.76], [-10.64, -3.06, 33.51]], "largest_force_eV_per_A": 0.024}, "notes_on_the_results": {"warnings": ["r²SCAN all but closes CuInSe₂'s gap, so its edges are less sure.", "The joined cell has rearranged, moving an atom of Cu in CuInSe₂ by 1.3 Å, and another search could end elsewhere.", "Alone, the slab of CuInSe₂ has rearranged, moving an atom of Cu by 1.2 Å. Its bare levels are that slab's, and the work is measured against it."]}, "run_times": ["structure search with the learned potential PET-MAD and D3 (184 atoms): 444 s on 16 vCPUs (AMD EPYC).", "r²SCAN+rVV10 potentials and edges of a bulk crystal in our DFT code, 2 runs (8 atoms): 7 to 10 s each on 16 vCPUs (AMD EPYC).", "HSE06 band edges of a bulk crystal in our DFT code, 2 runs (8 atoms): 13 to 41 s each on 16 vCPUs (AMD EPYC, Intel Xeon).", "r²SCAN+rVV10 relaxation of a slab in our DFT code, 5 runs (64 to 184 atoms): 62 to 830 s each on 16 vCPUs (AMD EPYC, Intel Xeon).", "r²SCAN+rVV10 single point of a slab in our DFT code, 5 runs (64 to 184 atoms): 170 to 707 s each on 16 vCPUs (AMD EPYC, Intel Xeon)."]}